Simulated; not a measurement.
{"material": "amorphous Ge₂₂Sb₁₅Te₃₃.₄Se₂₉.₆", "family": "chalcogenide glasses", "design": {"Ge": 22, "As": 0, "Sb": 15, "Si": 0, "Ga": 0, "chalcogens": {"Te": 53, "Se": 47}}, "nominal_atomic_percent": {"Ge": 22, "Sb": 15, "Te": 33.39, "Se": 29.61}, "method": "One small cell of this glass, which a learned potential quenched from the melt. r²SCAN-D3 in the DFT code relaxed the atoms without spin, in a cell whose volume the potential had set, and HSE06 was run on the result. A gap lies between a cell's highest filled and lowest empty levels at Γ. The gap without tail states leaves about four orbitals per hundred atoms out of each band. The formation energy is from the elements' crystals, with no correction. The quench is many orders of magnitude faster than any real melt's, and the glass has no hydrogen or pores, so a deposited film may be denser or lighter. This composition may crystallise or unmix when it is really melted. In tests r²SCAN-D3 lowered the potential's resting cells by 20 to 75 meV/atom, so the potential's structures are approximate.", "check_against_measurements": "None of these values has been checked against measurements.", "atoms_in_the_cell": {"Ge": 18, "Sb": 12, "Se": 24, "Te": 27}, "shows_crystalline_order": false, "formation_energy_ev_per_atom": -0.077, "r2scan_gap_ev": 0.674, "r2scan_gap_without_tail_states_ev": 1.222, "hse06_gap_ev": 0.994, "hse06_gap_without_tail_states_ev": 1.601, "relaxation": {"converged": true, "steps": 15, "energy_change_ev": -2.516, "largest_force_left_ev_per_angstrom": 0.047}, "structure_from_the_learned_potential": {"cubic_cell_side_angstrom": 13.851, "positions_angstrom": {"Ge": [[4.15, 3.51, 3.689], [10.749, 1.971, 0.067], [7.063, 7.411, 12.983], [12.092, 7.646, 3.593], [9.047, 12.818, 12.238], [5.797, 2.35, 9.129], [3.353, 13.259, 2.744], [9.161, 9.29, 11.625], [2.062, 1.257, 5.489], [13.315, 13.176, 7.547], [2.534, 10.859, 13.632], [3.552, 10.772, 5.924], [9.801, 11.722, 8.468], [11.29, 6.055, 6.401], [2.228, 2.739, 11.646], [3.512, 7.256, 4.843], [11.709, 2.476, 6.891], [5.005, 7.522, 7.457]], "Sb": [[9.678, 4.404, 9.645], [1.741, 12.908, 11.114], [9.166, 9.042, 1.729], [3.877, 6.014, 11.4], [7.237, 2.114, 1.713], [5.705, 13.465, 11.584], [10.5, 10.735, 4.986], [8.003, 3.329, 5.737], [12.602, 9.671, 10.085], [0.344, 1.136, 1.826], [6.545, 13.596, 6.721], [13.137, 8.514, 13.768]], "Se": [[10.141, 1.057, 11.816], [6.166, 6.203, 9.003], [7.291, 12.978, 13.784], [6.115, 5.292, 12.512], [6.483, 2.088, 11.459], [3.179, 0.726, 12.597], [4.772, 0.059, 8.726], [1.075, 12.833, 3.167], [2.762, 6.85, 7.069], [10.408, 10.944, 12.857], [9.243, 3.555, 0.922], [3.452, 10.929, 11.406], [3.746, 1.725, 2.064], [4.289, 11.74, 1.174], [2.799, 9.405, 4.108], [4.54, 12.8, 4.94], [13.443, 6.575, 5.201], [9.437, 7.131, 12.628], [0.514, 12.085, 13.267], [10.065, 9.228, 9.387], [5.871, 7.26, 5.252], [6.77, 9.318, 11.572], [8.016, 12.38, 10.131], [3.882, 2.939, 5.949]], "Te": [[12.402, 6.261, 1.432], [0.213, 2.74, 4.125], [0.894, 1.467, 7.932], [11.507, 0.217, 1.796], [2.661, 5.585, 3.073], [11.635, 13.433, 5.589], [3.38, 3.801, 9.54], [9.514, 7.682, 4.275], [12.701, 10.139, 3.253], [2.355, 4.649, 13.376], [13.609, 2.057, 11.093], [6.544, 4.495, 3.161], [13.262, 9.226, 7.394], [8.293, 0.912, 4.089], [12.307, 4.727, 8.58], [5.035, 10.084, 8.153], [9.248, 1.987, 8.182], [8.483, 6.035, 7.661], [13.123, 7.104, 11.301], [12.724, 3.564, 13.271], [1.323, 11.271, 7.473], [8.77, 11.565, 2.917], [2.067, 8.391, 0.424], [12.053, 12.827, 9.797], [7.432, 10.89, 6.695], [6.503, 8.197, 1.535], [10.604, 3.924, 4.78]]}}, "structure_relaxed_by_dft": {"cubic_cell_side_angstrom": 13.851, "positions_angstrom": {"Ge": [[4.237, 3.753, 3.486], [10.81, 2.027, 0.078], [7.302, 7.393, 12.862], [12.052, 7.646, 3.783], [9.035, 12.868, 12.257], [5.711, 2.241, 9.004], [3.717, 13.611, 2.813], [9.252, 9.28, 11.37], [2.33, 1.376, 5.275], [13.544, 13.411, 7.374], [2.269, 11.081, 13.718], [3.472, 10.34, 6.472], [9.681, 12.072, 8.44], [11.177, 5.355, 6.471], [2.299, 2.805, 11.864], [3.378, 7.041, 5.053], [11.465, 1.902, 6.767], [5.006, 7.015, 7.609]], "Sb": [[9.352, 4.046, 9.339], [1.424, 13.092, 11.22], [9.436, 9.062, 1.755], [4.164, 5.98, 11.245], [7.013, 2.3, 1.337], [5.6, 13.549, 11.726], [10.488, 10.831, 5.106], [7.76, 3.282, 5.338], [12.759, 9.869, 10.311], [0.439, 1.381, 1.827], [6.045, 13.467, 6.575], [13.051, 8.547, 0.067]], "Se": [[10.328, 0.962, 11.837], [6.272, 5.782, 9.094], [7.317, 13.147, 0.004], [6.221, 5.291, 12.689], [6.549, 2.028, 11.317], [3.228, 0.761, 12.786], [4.595, 13.76, 8.765], [1.293, 13.069, 2.939], [2.798, 6.204, 7.199], [10.304, 10.883, 12.836], [9.229, 3.617, 0.782], [2.85, 10.87, 11.406], [3.688, 2.23, 1.76], [4.195, 11.988, 0.897], [2.332, 9.155, 4.768], [4.431, 12.014, 5.105], [13.022, 6.672, 5.752], [9.657, 7.151, 12.38], [0.234, 12.331, 13.393], [10.317, 9.461, 9.219], [5.747, 7.203, 5.349], [6.894, 9.159, 11.266], [7.957, 12.307, 10.232], [4.251, 3.045, 5.708]], "Te": [[12.617, 6.245, 1.647], [0.308, 2.892, 4.211], [1.075, 1.725, 7.717], [11.601, 0.354, 1.869], [2.69, 5.788, 2.954], [11.977, 13.406, 5.177], [3.329, 3.704, 9.658], [9.495, 7.652, 4.255], [12.763, 10.095, 3.44], [2.304, 4.95, 13.25], [13.72, 2.098, 11.24], [6.652, 4.687, 2.91], [13.755, 9.36, 7.721], [7.747, 0.941, 3.729], [12.102, 4.265, 8.664], [4.678, 9.418, 8.566], [8.914, 1.616, 7.815], [8.852, 6.119, 7.468], [13.285, 7.276, 11.396], [12.522, 3.795, 13.066], [1.562, 11.555, 7.924], [8.832, 11.526, 2.92], [1.884, 8.752, 0.903], [12.388, 13.087, 9.638], [7.667, 11.171, 6.797], [6.758, 8.51, 1.287], [10.607, 3.496, 4.612]]}}, "run_times": ["a learned potential's quench at 0.5 K/ps in LAMMPS, 4 melts to a run, 4 runs (399 to 401 atoms): 6,137 to 6,217 s each on 4 vCPUs (AMD EPYC).", "a learned potential's quench of 6 small cells in LAMMPS (81 atoms): 215 s on 4 vCPUs (AMD EPYC).", "r²SCAN-D3 relaxation, 6 runs (78 to 81 atoms): 128 to 407 s each on 16 vCPUs (AMD EPYC, Intel Xeon).", "r²SCAN-D3 single point, 6 runs (78 to 81 atoms): 12 to 16 s each on 16 vCPUs (AMD EPYC).", "HSE06 single point, 6 runs (78 to 81 atoms): 32 to 49 s each on 16 vCPUs (AMD EPYC)."]}